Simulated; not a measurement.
{"material": "P6₃/mcm Ti₅Si₃(0001) on P6₃/mmc GaSe(0001)", "family": "metals on semiconductors and insulators", "design": {"substrate": "GaSe P6_3/mmc", "film": "Ti5Si3", "fit": 1}, "method": "One abrupt interface between two stoichiometric slabs in vacuum, at 0 K, with the film strained to the substrate. Indices are on the axes of each space group's standard setting. Each crystal was relaxed beforehand in r²SCAN+rVV10 in VASP. The learned potential PET-MAD ranked its faces and endings, and with D3 chose the arrangement, and but for magnetic metals and some other magnets set the film's thinning and inner displacements and each slab's far face, which DFT holds as they are. r²SCAN+rVV10 in our DFT code (PAW, 480 eV, dipole correction) relaxed up to 6 Å on each side of the interface, and the same atoms of each slab alone, for up to three pairs of endings. The values are those of the pair with the highest work of separation less the cost of its two cuts, which is the potential's less what the bare slabs gain in DFT. Band edges are those of the unstrained bulk crystals in HSE06, plus any spin–orbit shift from r²SCAN in VASP, lined up by the atoms' potentials in each slab's middle, and followed to the interface along any field there.", "check_against_measurements": {"summary": "The barriers were compared with published measurements on 249 pairs, whatever face was measured and with a pair's two barriers related by its measured gap, and were 0.45 eV off for electrons and 0.53 for holes (root mean square), with the largest misses on wide gaps. Their differences between two substrates under one metal beat predicting none, though for electrons only narrowly without the gaps of over 5 eV, but those between two metals on one substrate didn't: they were 0.44 eV off against 0.38, though 70% of those measured at 0.2 eV or more had the right sign. The works were compared with those of 62 pairs, mostly from liquid drops on ceramics or glass and then raised by 28% (the median by which the solid metals' calculated surface energies exceed their liquids' measured surface tensions), and were 0.76 J/m² too high on average, most of all on nitrides, SiC and diamond, and their differences were worse than predicting none (1.04 against 0.54 J/m²). The dipole is unchecked. Where two metals' barriers were calculated to differ by 0.65 eV or more, the measured difference was typically a third of that, so a ranking of metals is the calculation's, and may not hold in real contacts. The 25 electron barriers that were calculated at 0.6 eV or less, with 1.5 eV or more for holes, were 0.5 eV too low on average. About a fifth of the library was added after this comparison: most of its magnets, ordered alloys and semimetals, every crystal of over 24 atoms, and those with Pr, Nd or a noble gas. Eleven electron barriers with those metals, seven of them Cr's, were then 0.77 eV off, or 0.43 without Cr on BN, which was 2.2 eV too low. Three more were stopped unfinished.", "properties": {"electron barrier": {"bar": "missed, with an error in a change of substrate of 0.63 eV, against a bar of 0.40 and 1.31 for predicting no change", "least_change_taken_as_resolved": "0.65 eV"}, "hole barrier": {"bar": "missed, with an error in a change of substrate of 0.80 eV, against a bar of 0.40 and 1.71 for predicting no change", "least_change_taken_as_resolved": "0.8 eV"}}, "failed": {"a barrier's change between two metals on one substrate": "an error of 0.44 eV, against a bar of 0.40 and 0.38 for predicting no change", "work of separation": "an error in a change of 1.04 J/m², against a bar of 0.45 and 0.54 for predicting no change"}}, "known_limit": "Against measurements of liquid metals on crystals with a gap, this method's works of separation did worse than predicting no change. They are those of ideal, clean faces, and can be many times the measured ones, above all on diamond, SiC and nitrides.", "warnings": ["Nothing tests how far the two crystals would react in time, or whether this interface could be grown. Other faces, endings or oxygen contents can give very different values."], "caution": "Some of these results are doubtful; see the notes after them.", "substrate": {"formula": "GaSe", "space_group": "P6_3/mmc", "lattice_lengths_A": [3.757, 3.757, 16.024], "face": "(0001)", "cells_in_the_ending": 1, "outer_planes_before_relaxing": "Se, Ga at 1.2 Å", "on_the_relaxed_bare_face": "each element's outermost atom lies at a depth of 0.0 Å for Se and 1.2 Å for Ga", "hse06_gap_eV": 1.79, "r2scan_rvv10_gap_without_spin_orbit_coupling_eV": 1.41, "spin_orbit_coupling_included": true, "bare_ionisation_energy_eV": 5.44, "bare_electron_affinity_eV": 3.64}, "film": {"formula": "Ti5Si3", "space_group": "P6_3/mcm", "lattice_lengths_A": [7.44, 7.44, 5.104], "face": "(0001)", "cells_in_the_ending": 1, "outer_planes_before_relaxing": "Ti₂, Ti₃Si₃ at 1.3 Å, Ti₂ at 2.6 Å", "on_the_relaxed_bare_face": "each element's outermost atom lies at a depth of 0.0 Å for Ti and 1.1 Å for Si", "note": "The lattice lengths are the unstrained crystal's, and the bare levels the strained film's.", "bare_work_function_eV": 2.95}, "fit": "1 cell of Ti₅Si₃(0001) on 4 of GaSe(0001), with [2-1-10] along [11-20], in 48.9 Å² and 88 atoms; the film is strained by +1.0% and +1.0% in the plane and −0.4% along its normal", "values": {"electron_barrier_eV": 1.07, "hole_barrier_eV": 0.72, "work_of_separation_J_per_m2": 1.69, "shortest_distance_across_A": 2.47, "interface_dipole_eV": -1.76}, "standard_errors": {}, "definitions": {"electron_barrier_eV": "The substrate's conduction edge less the Fermi level.", "hole_barrier_eV": "The Fermi level less the substrate's valence edge.", "work_of_separation_J_per_m2": "The energy to part the interface into two relaxed slabs, with the film still strained.", "shortest_distance_across_A": "The shortest distance between an atom of the substrate and one of the film.", "interface_dipole_eV": "How far joining raises the film's levels against the substrate's, from where a common vacuum level puts them."}, "search": ["the learned potential PET-MAD, with D3's dispersion, relaxed 32 placings of 3 pairs of endings, and has a work of separation of 1.92 J/m² for this one", "GaSe ends, before relaxing and in one cell of its face, in Se, Ga at 1.2 Å", "Ti₅Si₃ ends, before relaxing and in one cell of its face, in Ti₂, Ti₃Si₃ at 1.3 Å, Ti₂ at 2.6 Å"], "other_endings": ["in the same DFT with Ti₅Si₃ ending in Ti, Ti₃Si₃ at 1.3 Å, Ti₂ at 2.6 Å (the cut goes through a plane of Ti₂, and leaves it partly filled, with Ti), which ranks 0.87 J/m² behind: electron barrier 1.28 eV, hole barrier 0.51 eV, dipole −1.63 eV and work of separation 0.85 J/m², with a bare work function of 3.29 eV for Ti₅Si₃ and Ti–Se nearest across (its joined cell's furthest atom, of Se, moved 1.51 Å; less sure, for a rearranged joined cell)", "in the same DFT with Ti₅Si₃ ending in Ti₃Si₃, Ti₂ at 1.3 Å, Ti₃Si₃ at 2.6 Å, which ranks 1.14 J/m² behind: electron barrier 0.46 eV, hole barrier 1.33 eV, dipole +0.31 eV and work of separation 0.53 J/m², with a bare work function of 4.41 eV for Ti₅Si₃ and Ti–Se nearest across (its joined cell's furthest atom, of Si, moved 0.13 Å)"], "bonding": "shortest distance across 2.47 Å (Ti–Se, the film's atom first); contacts within 1.17 times their covalent radii and 0.7 Å of both atoms' shortest: Ti–Se 24.5 per nm² at 2.47–3.13 Å", "structure": {"cell_A": [[7.515, 0.0, 0.0], [-3.757, 6.508, 0.0], [0.0, 0.0, 48.0]], "symbols": "Se Ga Ga Se Se Ga Ga Se Se Ga Ga Se Se Ga Ga Se Se Ga Ga Se Se Ga Ga Se Se Ga Ga Se Se Ga Ga Se Se Ga Ga Se Se Ga Ga Se Se Ga Ga Se Se Ga Ga Se Ti Ti Ti Si Si Si Ti Ti Ti Ti Ti Si Si Si Ti Ti Ti Ti Ti Si Si Si Ti Ti Ti Ti Ti Si Si Si Ti Ti Ti Ti Ti Si Si Si Ti Ti", "substrate_atoms": 48, "positions_from_the_learned_potential_A": [[-0.0, 2.17, 7.06], [1.88, 1.09, 8.22], [1.88, 1.08, 10.66], [0.0, 2.17, 11.82], [1.88, 1.08, 15.08], [0.0, 2.17, 16.24], [0.0, 2.17, 18.67], [1.88, 1.08, 19.83], [0.0, 2.17, 23.09], [1.87, 1.08, 24.31], [2.25, 1.65, 26.78], [-0.56, 2.41, 28.18], [-1.88, 5.43, 7.06], [-0.0, 4.34, 8.22], [0.0, 4.34, 10.66], [-1.88, 5.42, 11.82], [0.0, 4.34, 15.08], [-1.88, 5.42, 16.24], [-1.88, 5.42, 18.67], [0.0, 4.34, 19.83], [-1.88, 5.42, 23.09], [-0.03, 4.34, 24.29], [0.85, 4.07, 26.57], [4.16, 5.12, 28.38], [3.76, 2.17, 7.06], [5.63, 1.09, 8.22], [5.64, 1.08, 10.66], [3.76, 2.17, 11.82], [5.64, 1.08, 15.08], [3.76, 2.17, 16.24], [3.76, 2.17, 18.67], [5.64, 1.08, 19.83], [3.76, 2.17, 23.09], [5.65, 1.06, 24.27], [5.02, 1.72, 26.57], [2.51, 2.22, 29.32], [1.88, 5.43, 7.06], [3.76, 4.34, 8.22], [3.76, 4.34, 10.66], [1.88, 5.42, 11.82], [3.76, 4.34, 15.08], [1.88, 5.42, 16.24], [1.88, 5.42, 18.67], [3.76, 4.34, 19.83], [1.88, 5.42, 23.09], [3.77, 4.36, 24.2], [3.49, 3.83, 26.49], [0.46, 6.11, 28.09], [0.72, 2.33, 40.84], [3.47, 3.92, 40.85], [3.47, 0.74, 40.84], [5.47, 2.33, 40.94], [-2.66, 6.31, 40.94], [1.09, 4.85, 40.94], [6.31, 0.16, 39.9], [-1.21, 4.49, 39.9], [4.42, 2.32, 38.44], [1.62, 0.71, 38.43], [1.62, 3.94, 38.44], [-0.41, 2.32, 38.47], [4.03, 4.89, 38.47], [0.28, 6.27, 38.47], [-1.21, 4.49, 37.21], [6.31, 0.15, 37.21], [0.68, 2.32, 35.93], [3.48, 3.95, 35.94], [3.49, 0.71, 35.93], [5.5, 2.32, 35.93], [-2.68, 6.28, 35.93], [1.07, 4.88, 35.94], [6.31, 0.15, 34.67], [-1.22, 4.5, 34.67], [4.42, 2.33, 33.41], [1.62, 0.71, 33.42], [1.62, 3.94, 33.4], [-0.41, 2.33, 33.4], [4.03, 4.89, 33.36], [0.27, 6.27, 33.41], [-1.19, 4.5, 32.09], [6.3, 0.17, 32.09], [0.58, 2.34, 30.86], [3.52, 4.01, 30.79], [3.54, 0.64, 30.91], [5.47, 2.35, 30.95], [-2.68, 6.3, 31.0], [1.1, 4.87, 30.94], [6.3, 0.2, 29.5], [-1.17, 4.54, 29.5]], "relaxed_positions_A": [[-0.0, 2.17, 7.06], [1.88, 1.09, 8.22], [1.88, 1.08, 10.66], [0.0, 2.17, 11.82], [1.88, 1.08, 15.08], [0.0, 2.17, 16.24], [0.0, 2.17, 18.67], [1.88, 1.08, 19.83], [0.0, 2.17, 23.09], [1.87, 1.07, 24.28], [2.22, 1.56, 26.79], [-0.52, 2.46, 28.07], [-1.88, 5.43, 7.06], [-0.0, 4.34, 8.22], [0.0, 4.34, 10.66], [-1.88, 5.42, 11.82], [0.0, 4.34, 15.08], [-1.88, 5.42, 16.24], [-1.88, 5.42, 18.67], [0.0, 4.34, 19.83], [-1.88, 5.42, 23.09], [-0.01, 4.33, 24.29], [0.88, 4.07, 26.57], [4.18, 5.15, 28.35], [3.76, 2.17, 7.06], [5.63, 1.09, 8.22], [5.64, 1.08, 10.66], [3.76, 2.17, 11.82], [5.64, 1.08, 15.08], [3.76, 2.17, 16.24], [3.76, 2.17, 18.67], [5.64, 1.08, 19.83], [3.76, 2.17, 23.09], [5.65, 1.07, 24.26], [5.02, 1.72, 26.56], [2.52, 2.23, 29.26], [1.88, 5.43, 7.06], [3.76, 4.34, 8.22], [3.76, 4.34, 10.66], [1.88, 5.42, 11.82], [3.76, 4.34, 15.08], [1.88, 5.42, 16.24], [1.88, 5.42, 18.67], [3.76, 4.34, 19.83], [1.88, 5.42, 23.09], [3.77, 4.36, 24.22], [3.46, 3.8, 26.51], [0.47, 6.17, 28.01], [0.72, 2.35, 40.83], [3.48, 3.94, 40.83], [3.48, 0.76, 40.83], [5.47, 2.34, 40.93], [-2.66, 6.33, 40.92], [1.1, 4.87, 40.92], [6.31, 0.17, 39.88], [-1.2, 4.51, 39.88], [4.42, 2.34, 38.42], [1.63, 0.73, 38.42], [1.62, 3.96, 38.42], [-0.41, 2.34, 38.46], [4.04, 4.91, 38.46], [0.28, 6.28, 38.46], [-1.2, 4.51, 37.2], [6.31, 0.17, 37.2], [0.69, 2.34, 35.92], [3.49, 3.96, 35.92], [3.49, 0.73, 35.92], [5.51, 2.34, 35.92], [-2.68, 6.3, 35.92], [1.08, 4.9, 35.92], [6.32, 0.17, 34.64], [-1.21, 4.51, 34.64], [4.42, 2.35, 33.4], [1.62, 0.73, 33.41], [1.62, 3.96, 33.39], [-0.4, 2.35, 33.36], [4.04, 4.91, 33.34], [0.28, 6.29, 33.39], [-1.19, 4.53, 32.08], [6.31, 0.18, 32.08], [0.61, 2.35, 30.83], [3.52, 4.01, 30.76], [3.53, 0.67, 30.89], [5.49, 2.36, 30.95], [-2.68, 6.31, 30.98], [1.1, 4.89, 30.94], [6.3, 0.21, 29.52], [-1.17, 4.52, 29.53]], "largest_force_eV_per_A": 0.037}, "notes_on_the_results": {"warnings": ["The joined cell has rearranged, moving an atom of Se in GaSe by 1.9 Å, and another search could end elsewhere.", "The crystals have begun to react or mix, and the values include that. These atoms have lost at least half of their shortest bonds to their own crystal, and are bonded to the other: 2 Se of GaSe (from Ga to Ti)."]}, "run_times": ["structure search with the learned potential PET-MAD and D3 (88 atoms): 267 s on 16 vCPUs (AMD EPYC).", "r²SCAN+rVV10 potentials and edges of a bulk crystal in our DFT code (8 atoms): 7 s on 16 vCPUs (Intel Xeon).", "HSE06 band edges of a bulk crystal in our DFT code (8 atoms): 7 s on 16 vCPUs (AMD EPYC).", "r²SCAN+rVV10 relaxation of a slab in our DFT code, 7 runs (40 to 88 atoms): 139 to 712 s each on 16 vCPUs (Intel Xeon).", "r²SCAN+rVV10 single point of a slab in our DFT code, 7 runs (40 to 88 atoms): 63 to 545 s each on 16 vCPUs (Intel Xeon)."]}